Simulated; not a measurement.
{"title": "Ordered monolayers of R–SiMe₂(NMe₂) (R = dodecyl) on α-quartz SiO₂(0001) with 9.7 geminal silanols per nm²", "method": "Plane-wave PAW DFT in VASP 6.6.1, at 0 K with no vibrations. rev-vdW-DF2 relaxed the structures, and r²SCAN+rVV10, optB88-vdW and BEEF-vdW are single points on those. The three vdW-DFs use VASP's recommended PAW datasets at 500 eV, and r²SCAN+rVV10 harder ones at 600 eV. The single points have real-space projectors, a dipole correction and on a metal a finer mesh of k-points than the relaxations. Smearing is Gaussian, of 0.15 eV on a metal and otherwise 0.03, and energies are extrapolated to none. At each density, rigid molecules with extended chains were packed from random starts, the learned potential PET-MAD-S with D3 relaxed and varied the best of those, and DFT relaxed the lowest few. The free molecule is the lowest of up to four conformers, with its chain extended.", "known_errors": "This kind of calculation missed our marks against measured monolayers, each of which was compared at its measured density, or else at the one with the lowest energy per molecule. For 33 layers the change of work function was off by 0.5 to 0.6 eV (69 to 87%, by the functional), mostly too negative, which is about as poor as guessing one value. Only 8 of those were measured from a clean face, and there rev-vdW-DF2 was off by 0.4 eV (56%). The tilts of 22 were off by 23° (109%), mostly too large. The thicknesses of 13 were off by 18%, and the densities of 18 by 19%, both mostly too small. The energies are unchecked. A second, harder search of 55 random layers found a packing over 0.1 eV lower for 3 of them, by up to 0.3 eV (16%). It moved their changes of work function, which depend strongly on the packing, by about 0.14 eV (12%) on average, and by up to 1.6 eV. Finer k-points moved 16 layers' energies by at most 0.02 eV (0.3% on average). The layer is a perfect crystal with at most three molecules in its cell, on a flat face. So small a cell can space the heads unevenly, which overstates a layer's crowding. A real layer has disordered chains, domains and pinholes, and may rebuild the face, as thiolates do on Cu, Ag and Au by binding adatoms. The search started from the stated form of the head, with acidic protons free to move, so another form may be lower. No barrier to forming the layer, or to its falling apart, was calculated. The energies leave out the entropy that a gas loses on binding, and any solvent, so they don't by themselves say which density forms. ", "face": {"name": "α-quartz SiO₂(0001) with 9.7 geminal silanols per nm²", "made": "The slab was cut from the bulk crystal, with five planes of Si. Its lowest layers are held at the bulk's places, and their cut bonds are capped with OH. Its top was annealed with the learned potential PET-MAD-S 1.6, and r²SCAN+rVV10 then chose among several forms. It keeps the lattice constants of r²SCAN+rVV10, and was relaxed again in each layer's own cell."}, "molecule": {"formula": "C₁₆H₃₇NSi", "smiles": "CN(C)[Si](C)(C)CCCCCCCCCCCC", "R": "dodecyl"}, "equation": "O–H* + R–SiMe₂(NMe₂) → O–SiMe₂R* + HNMe₂", "notation": "* marks what is on the face, and a negative energy is downhill from the clean face and the gas. A tilt is from the face's normal, and the thickness runs from the clean face's highest atom to each molecule's highest, both other than H, and is averaged over the cell's molecules. The change of work function is that of the vacuum level over the face, against that under the slab. It leaves out band bending.", "layers": [{"molecules_per_nm²": 3.25, "area_per_molecule_Å²": 30.8, "molecules_in_the_cell": 2, "k_points": "2×2", "energy_of_the_equation_per_molecule_eV": {"rev-vdW-DF2": -0.98, "r²SCAN+rVV10": -1.09, "optB88-vdW": -1.52, "BEEF-vdW": -0.65}, "energy_per_area_in_rev-vdW-DF2_eV_per_nm²": -3.2, "change_of_work_function_eV": {"rev-vdW-DF2": -1.35, "r²SCAN+rVV10": -1.35, "optB88-vdW": -1.35, "BEEF-vdW": -1.35}, "tilt_of_each_tail_degrees": [54, 49], "thickness_Å": 12.0, "gauche_bonds_within_the_cell's_tails": 0, "each_molecule's_bonds_to_the_face_Å": ["Si–O 1.69", "Si–O 1.70"], "packings_relaxed_with_the_potential": 80, "DFT's_other_packings_above_it_eV_per_molecule": [0.11, 0.12]}, {"molecules_per_nm²": 2.44, "area_per_molecule_Å²": 41.0, "molecules_in_the_cell": 2, "k_points": "2×2", "energy_of_the_equation_per_molecule_eV": {"rev-vdW-DF2": -1.27, "r²SCAN+rVV10": -1.32, "optB88-vdW": -1.78, "BEEF-vdW": -1.21}, "energy_per_area_in_rev-vdW-DF2_eV_per_nm²": -3.1, "change_of_work_function_eV": {"rev-vdW-DF2": -0.98, "r²SCAN+rVV10": -0.97, "optB88-vdW": -0.98, "BEEF-vdW": -0.97}, "tilt_of_each_tail_degrees": [65, 58], "thickness_Å": 9.7, "gauche_bonds_within_the_cell's_tails": 1, "each_molecule's_bonds_to_the_face_Å": ["Si–O 1.69", "Si–O 1.70"], "packings_relaxed_with_the_potential": 80, "DFT's_other_packings_above_it_eV_per_molecule": [0.07, 0.14]}, {"molecules_per_nm²": 1.95, "area_per_molecule_Å²": 51.3, "molecules_in_the_cell": 2, "k_points": "2×2", "energy_of_the_equation_per_molecule_eV": {"rev-vdW-DF2": -1.31, "r²SCAN+rVV10": -1.37, "optB88-vdW": -1.82, "BEEF-vdW": -1.31}, "energy_per_area_in_rev-vdW-DF2_eV_per_nm²": -2.6, "change_of_work_function_eV": {"rev-vdW-DF2": -0.89, "r²SCAN+rVV10": -0.88, "optB88-vdW": -0.89, "BEEF-vdW": -0.88}, "tilt_of_each_tail_degrees": [64, 71], "thickness_Å": 8.1, "gauche_bonds_within_the_cell's_tails": 0, "each_molecule's_bonds_to_the_face_Å": ["Si–O 1.71", "Si–O 1.70"], "packings_relaxed_with_the_potential": 80, "DFT's_other_packings_above_it_eV_per_molecule": [0.0, 0.04]}], "between_the_densities": {"molecules_per_nm²_with_the_lowest_energy_per_molecule": {"rev-vdW-DF2": 1.95, "r²SCAN+rVV10": 1.95, "optB88-vdW": 1.95, "BEEF-vdW": 1.95}, "one_density_is_within_0.05_eV_of_the_lowest_in_every_method": true, "energy_of_each_added_molecule_eV": {"from 1.95 to 2.44 per nm²": {"rev-vdW-DF2": -1.1, "r²SCAN+rVV10": -1.1, "optB88-vdW": -1.6, "BEEF-vdW": -0.8}, "from 2.44 to 3.25 per nm²": {"rev-vdW-DF2": -0.1, "r²SCAN+rVV10": -0.4, "optB88-vdW": -0.7, "BEEF-vdW": 1.0}}, "note": "An added molecule's energy is a small difference between two layers, which magnifies their errors several times."}, "structure_of_one_layer": {"molecules_per_nm²": 2.44, "cell_Å": [[1.84, -9.56, 0.0], [8.279, 1.593, 0.0], [0.0, 0.0, 48.0]], "atoms_Å": ["Si 5.03 -3.81 2.10 held", "O 6.00 -2.67 2.70 held", "O 4.65 -4.84 3.29 held", "Si 3.38 -5.63 3.89 held", "O 7.54 -3.87 4.51", "O 2.67 -4.80 5.10", "Si 7.21 -4.92 5.72", "O 5.72 -4.74 6.33", "O 8.31 -4.73 6.91", "Si 5.06 -3.84 7.52", "O 6.17 -2.77 8.02", "O 9.31 -6.36 8.80", "Si 3.35 -5.62 9.29", "O 5.82 -4.74 1.00 held", "H 5.52 -5.67 1.01 held", "O 3.86 -2.91 1.44 held", "H 2.95 -3.18 1.19 held", "O 7.37 -6.11 10.55", "O 7.97 -3.58 9.95", "H 7.62 -4.51 10.09", "Si 5.95 -8.59 2.10 held", "O 6.92 -7.45 2.70 held", "O 3.73 -0.06 3.29 held", "Si 2.46 -0.85 3.89 held", "O 6.64 0.90 4.46", "O 1.79 -0.03 5.12", "Si 6.35 -0.09 5.72", "O 4.90 0.20 6.41", "O 7.48 0.19 6.86", "Si 6.00 -8.49 7.58", "O 6.96 -7.33 8.19", "O 8.29 -1.36 8.84", "Si 2.60 -0.85 9.37", "O 4.90 0.03 1.00 held", "H 4.60 -0.89 1.01 held", "O 4.78 -7.69 1.44 held", "H 3.87 -7.96 1.19 held", "O 6.11 -1.60 10.38", "H 5.15 -1.83 10.27", "O 6.69 1.09 10.16", "H 6.30 0.18 10.18", "Si 0.43 -2.22 2.10 held", "O 1.40 -1.08 2.70 held", "O 8.33 -1.65 3.29 held", "Si 7.06 -2.45 3.89 held", "O 2.95 -2.28 4.50", "O 6.38 -1.60 5.12", "Si 2.64 -3.31 5.73", "O 1.19 -3.04 6.42", "O 3.77 -3.10 6.89", "Si 0.49 -2.09 7.55", "O 1.54 -1.00 8.13", "O 4.66 -4.76 8.81", "Si 7.10 -2.36 9.30", "O 1.22 -3.15 1.00 held", "H 0.92 -4.08 1.01 held", "O 7.54 0.27 1.44 held", "H 6.63 0.01 1.19 held", "O 2.47 -4.66 10.33", "H 1.49 -4.80 10.26", "O 3.40 -2.22 9.80", "H 2.95 -3.07 10.06", "Si 1.35 -7.00 2.10 held", "O 2.32 -5.86 2.70 held", "O 9.25 -6.43 3.29 held", "Si 7.98 -7.23 3.89 held", "O 3.89 -7.05 4.50", "O 7.28 -6.43 5.11", "Si 3.57 -8.09 5.72", "O 2.07 -7.89 6.31", "O 4.66 -7.85 6.91", "Si 1.37 -7.02 7.50", "O 2.40 -5.87 7.99", "O 3.79 0.13 8.85", "Si 8.01 -7.13 9.43", "O 2.14 -7.93 1.00 held", "H 1.84 -8.86 1.01 held", "O 8.46 -4.51 1.44 held", "H 7.55 -4.77 1.19 held", "O 1.84 -0.21 10.67", "O 3.94 -6.96 9.99", "H 3.44 -7.78 10.18", "Si 1.81 -0.57 12.33", "C 0.46 -1.82 12.66", "C 1.54 1.07 13.18", "C 3.47 -1.30 12.82", "C 3.78 -1.47 14.32", "C 5.18 -2.06 14.47", "C 5.71 -2.34 15.88", "C 7.13 -2.90 15.77", "C 7.92 -3.10 17.06", "C 9.36 -3.52 16.75", "C 10.25 -3.80 17.96", "C 11.67 -4.17 17.54", "C 12.63 -4.45 18.69", "C 14.01 -4.88 18.19", "C 15.02 -5.12 19.31", "H -0.51 -1.51 12.22", "H 0.73 -2.80 12.23", "H 0.32 -1.96 13.74", "H 1.57 0.96 14.27", "H 2.33 1.78 12.88", "H 0.57 1.53 12.91", "H 3.55 -2.29 12.34", "H 4.27 -0.69 12.36", "H 3.03 -2.13 14.80", "H 3.72 -0.50 14.85", "H 5.21 -3.00 13.89", "H 5.89 -1.39 13.95", "H 5.06 -3.07 16.40", "H 5.71 -1.42 16.49", "H 7.72 -2.23 15.11", "H 7.09 -3.87 15.22", "H 7.43 -3.87 17.69", "H 7.92 -2.17 17.65", "H 9.83 -2.73 16.14", "H 9.34 -4.42 16.10", "H 9.81 -4.63 18.56", "H 10.27 -2.92 18.62", "H 12.08 -3.35 16.92", "H 11.63 -5.06 16.87", "H 12.21 -5.25 19.34", "H 12.72 -3.55 19.33", "H 14.40 -4.12 17.50", "H 13.89 -5.80 17.60", "H 14.66 -5.88 20.02", "H 15.20 -4.20 19.89", "H 15.99 -5.46 18.92", "Si 7.17 -5.88 12.22", "C 5.44 -5.21 12.43", "C 8.48 -4.64 12.78", "C 7.44 -7.46 13.20", "C 6.98 -7.30 14.67", "C 7.75 -8.22 15.62", "C 9.11 -7.66 16.05", "C 9.94 -8.69 16.83", "C 11.28 -8.17 17.34", "C 12.09 -9.25 18.06", "C 13.44 -8.76 18.59", "C 14.24 -9.85 19.30", "C 15.60 -9.39 19.80", "C 16.42 -10.50 20.46", "C 17.80 -10.05 20.92", "H 5.35 -4.22 11.96", "H 4.71 -5.88 11.96", "H 5.18 -5.10 13.50", "H 8.14 -3.60 12.67", "H 8.74 -4.81 13.84", "H 9.41 -4.75 12.19", "H 6.93 -8.32 12.73", "H 8.52 -7.69 13.16", "H 5.90 -7.49 14.73", "H 7.11 -6.25 15.02", "H 7.15 -8.42 16.53", "H 7.90 -9.19 15.13", "H 8.95 -6.76 16.68", "H 9.67 -7.33 15.16", "H 10.11 -9.57 16.18", "H 9.34 -9.06 17.69", "H 11.11 -7.32 18.02", "H 11.87 -7.77 16.49", "H 12.26 -10.09 17.37", "H 11.49 -9.65 18.90", "H 13.27 -7.91 19.29", "H 14.04 -8.35 17.75", "H 14.38 -10.70 18.61", "H 13.65 -10.24 20.15", "H 15.48 -8.55 20.52", "H 16.18 -8.97 18.95", "H 16.52 -11.34 19.74", "H 15.85 -10.91 21.32", "H 17.73 -9.25 21.67", "H 18.39 -9.67 20.07", "H 18.37 -10.88 21.37"]}, "run_times": ["rev-vdW-DF2 relaxation of a molecule in VASP, with the learned potential PET-MAD-S choosing the steps, 4 runs (55 atoms): 516 to 1,080 s each on 32 vCPUs (AMD EPYC).", "single points of a molecule in VASP, in rev-vdW-DF2, optB88-vdW, BEEF-vdW (55 atoms): 659 s on 32 vCPUs (AMD EPYC).", "single points of a molecule in VASP, in r²SCAN+rVV10 (55 atoms): 802 s on 32 vCPUs (Intel Xeon).", "rev-vdW-DF2 relaxation of a molecule in VASP, with the learned potential PET-MAD-S choosing the steps (10 atoms): 458 s on 8 vCPUs (AMD EPYC).", "single points of a molecule in VASP, in rev-vdW-DF2, optB88-vdW, BEEF-vdW (10 atoms): 708 s on 8 vCPUs (AMD EPYC).", "single points of a molecule in VASP, in r²SCAN+rVV10 (10 atoms): 599 s on 8 vCPUs (AMD EPYC).", "search over packings with the learned potential PET-MAD-S and D3, 3 runs (153 to 195 atoms): 1,414 to 1,981 s each on 32 vCPUs (AMD EPYC).", "rev-vdW-DF2 relaxation in VASP, with the learned potential PET-MAD-S choosing the steps, 17 runs (63 to 195 atoms): 627 to 15,627 s each on 32 vCPUs (AMD EPYC, Intel Xeon).", "single points in VASP, in rev-vdW-DF2, optB88-vdW, BEEF-vdW, 6 runs (63 to 195 atoms): 625 to 1,376 s each on 32 vCPUs (AMD EPYC).", "single points in VASP, in r²SCAN+rVV10, 6 runs (63 to 195 atoms): 601 to 2,506 s each on 32 vCPUs (AMD EPYC, Intel Xeon).", "single points in VASP, in rev-vdW-DF2, with spin, 3 runs (153 to 195 atoms): 606 to 3,735 s each on 32 vCPUs (AMD EPYC)."]}